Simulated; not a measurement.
{"material": "Pnma NiGe(011) on P2₁/c HfO₂(10-1)", "family": "metals on semiconductors and insulators", "design": {"substrate": "HfO2", "film": "NiGe", "fit": 1}, "method": "One abrupt interface between two stoichiometric slabs in vacuum, at 0 K, with the film strained to the substrate. Indices are on the axes of each space group's standard setting. Each crystal was relaxed beforehand in r²SCAN+rVV10 in VASP. The learned potential PET-MAD ranked its faces and endings, and with D3 chose the arrangement, and but for magnetic metals and some other magnets set the film's thinning and inner displacements and each slab's far face, which DFT holds as they are. r²SCAN+rVV10 in our DFT code (PAW, 480 eV, dipole correction) relaxed up to 6 Å on each side of the interface, and the same atoms of each slab alone, for up to three pairs of endings. The values are those of the pair with the highest work of separation less the cost of its two cuts, which is the potential's less what the bare slabs gain in DFT. Band edges are those of the unstrained bulk crystals in HSE06, plus any spin–orbit shift from r²SCAN in VASP, lined up by the atoms' potentials in each slab's middle, and followed to the interface along any field there.", "check_against_measurements": {"summary": "The barriers were compared with published measurements on 249 pairs, whatever face was measured and with a pair's two barriers related by its measured gap, and were 0.45 eV off for electrons and 0.53 for holes (root mean square), with the largest misses on wide gaps. Their differences between two substrates under one metal beat predicting none, though for electrons only narrowly without the gaps of over 5 eV, but those between two metals on one substrate didn't: they were 0.44 eV off against 0.38, though 70% of those measured at 0.2 eV or more had the right sign. The works were compared with those of 62 pairs, mostly from liquid drops on ceramics or glass and then raised by 28% (the median by which the solid metals' calculated surface energies exceed their liquids' measured surface tensions), and were 0.76 J/m² too high on average, most of all on nitrides, SiC and diamond, and their differences were worse than predicting none (1.04 against 0.54 J/m²). The dipole is unchecked. Where two metals' barriers were calculated to differ by 0.65 eV or more, the measured difference was typically a third of that, so a ranking of metals is the calculation's, and may not hold in real contacts. The 25 electron barriers that were calculated at 0.6 eV or less, with 1.5 eV or more for holes, were 0.5 eV too low on average. About a fifth of the library was added after this comparison: most of its magnets, ordered alloys and semimetals, every crystal of over 24 atoms, and those with Pr, Nd or a noble gas. Eleven electron barriers with those metals, seven of them Cr's, were then 0.77 eV off, or 0.43 without Cr on BN, which was 2.2 eV too low. Three more were stopped unfinished.", "properties": {"electron barrier": {"bar": "missed, with an error in a change of substrate of 0.63 eV, against a bar of 0.40 and 1.31 for predicting no change", "least_change_taken_as_resolved": "0.65 eV"}, "hole barrier": {"bar": "missed, with an error in a change of substrate of 0.80 eV, against a bar of 0.40 and 1.71 for predicting no change", "least_change_taken_as_resolved": "0.8 eV"}}, "failed": {"a barrier's change between two metals on one substrate": "an error of 0.44 eV, against a bar of 0.40 and 0.38 for predicting no change", "work of separation": "an error in a change of 1.04 J/m², against a bar of 0.45 and 0.54 for predicting no change"}}, "known_limit": "Against measurements of liquid metals on crystals with a gap, this method's works of separation did worse than predicting no change. They are those of ideal, clean faces, and can be many times the measured ones, above all on diamond, SiC and nitrides.", "warnings": ["Nothing tests how far the two crystals would react in time, or whether this interface could be grown. Other faces, endings or oxygen contents can give very different values."], "caution": "Some of these results are doubtful; see the notes after them.", "substrate": {"formula": "HfO2", "space_group": "P2_1/c", "lattice_lengths_A": [5.093, 5.17, 5.267], "face": "(10-1)", "cells_in_the_ending": 1, "outer_planes_before_relaxing": "O, HfO at 0.7 Å, HfO at 1.1 Å, O₂ at 1.9 Å (the cut goes through a plane of O₂, and leaves it partly filled, with O)", "on_the_relaxed_bare_face": "each element's outermost atom lies at a depth of 0.0 Å for O and 1.0 Å for Hf", "hse06_gap_eV": 5.67, "r2scan_rvv10_gap_without_spin_orbit_coupling_eV": 4.57, "spin_orbit_coupling_included": true, "bare_ionisation_energy_eV": 7.58, "bare_electron_affinity_eV": 1.92}, "film": {"formula": "NiGe", "space_group": "Pnma", "lattice_lengths_A": [5.315, 3.426, 5.777], "face": "(011)", "cells_in_the_ending": 1, "outer_planes_before_relaxing": "Ge₂, Ni₂ at 0.8 Å, Ni₂ at 1.2 Å, Ge₂ at 2.0 Å", "on_the_relaxed_bare_face": "each element's outermost atom lies at a depth of 0.0 Å for Ge and 0.9 Å for Ni", "note": "The lattice lengths are the unstrained crystal's, and the bare levels the strained film's.", "bare_work_function_eV": 4.83}, "fit": "1 cell of NiGe(011) on 1 of HfO₂(10-1), with [100] along [010], in 34.6 Å² and 92 atoms; the film is strained by −0.2% and −2.7% in the plane and +2.1% along its normal", "values": {"electron_barrier_eV": 2.0, "hole_barrier_eV": 3.66, "work_of_separation_J_per_m2": 1.29, "shortest_distance_across_A": 1.83, "interface_dipole_eV": 0.91}, "standard_errors": {}, "definitions": {"electron_barrier_eV": "The substrate's conduction edge less the Fermi level.", "hole_barrier_eV": "The Fermi level less the substrate's valence edge.", "work_of_separation_J_per_m2": "The energy to part the interface into two relaxed slabs, with the film still strained.", "shortest_distance_across_A": "The shortest distance between an atom of the substrate and one of the film.", "interface_dipole_eV": "How far joining raises the film's levels against the substrate's, from where a common vacuum level puts them."}, "search": ["the learned potential PET-MAD, with D3's dispersion, relaxed 32 placings, and has a work of separation of 1.29 J/m² for this one", "HfO₂ ends, before relaxing and in one cell of its face, in O, HfO at 0.7 Å, HfO at 1.1 Å, O₂ at 1.9 Å (the cut goes through a plane of O₂, and leaves it partly filled, with O)", "NiGe ends, before relaxing and in one cell of its face, in Ge₂, Ni₂ at 0.8 Å, Ni₂ at 1.2 Å, Ge₂ at 2.0 Å"], "other_endings": [], "bonding": "shortest distance across 1.83 Å (Ge–O, the film's atom first); contacts within 1.17 times their covalent radii and 0.7 Å of both atoms' shortest: Ge–O 5.8 per nm² at 1.83–1.94 Å, Ni–Hf 8.7 per nm² at 2.80–3.02 Å", "structure": {"cell_A": [[5.17, 0.0, 0.0], [0.0, 6.701, 0.0], [0.0, 0.0, 44.8]], "symbols": "O Hf O O Hf O O Hf O O Hf O O Hf O O Hf O O Hf O O Hf O O Hf O O Hf O O Hf O O Hf O O Hf O O Hf O O Hf O O Hf O O Hf O O Hf O O Hf O O Hf O Ge Ge Ni Ni Ni Ni Ge Ge Ge Ge Ni Ni Ni Ni Ge Ge Ge Ge Ni Ni Ni Ni Ge Ge Ge Ge Ni Ni Ni Ni Ge Ge", "substrate_atoms": 60, "positions_from_the_learned_potential_A": [[4.76, 5.87, 6.62], [5.0, 0.94, 7.55], [3.95, 2.89, 7.52], [1.23, 2.55, 7.74], [0.09, 4.4, 7.93], [0.97, 6.37, 8.58], [3.5, 0.72, 8.78], [2.74, 2.69, 9.22], [3.85, 4.68, 9.43], [1.33, 4.21, 9.76], [2.38, 6.15, 9.98], [1.71, 1.39, 10.5], [4.29, 2.51, 10.7], [4.95, 4.4, 11.34], [3.93, 6.39, 11.49], [1.25, 5.92, 11.76], [0.21, 1.22, 11.87], [0.85, 3.14, 12.53], [3.43, 4.24, 12.7], [2.8, 6.17, 13.33], [3.84, 1.45, 13.47], [1.33, 0.97, 13.73], [2.37, 2.94, 13.87], [1.74, 4.88, 14.51], [4.32, 5.98, 14.67], [4.96, 1.21, 15.3], [3.92, 3.19, 15.44], [1.25, 2.71, 15.71], [0.21, 4.68, 15.85], [0.85, 6.62, 16.48], [3.43, 1.02, 16.64], [2.8, 2.96, 17.28], [3.84, 4.93, 17.42], [1.33, 4.45, 17.68], [2.37, 6.43, 17.82], [1.74, 1.66, 18.46], [4.32, 2.76, 18.62], [4.96, 4.7, 19.25], [3.92, 6.67, 19.39], [1.25, 6.19, 19.66], [0.21, 1.47, 19.8], [0.85, 3.4, 20.43], [3.43, 4.5, 20.59], [2.79, 6.44, 21.22], [3.84, 1.72, 21.41], [1.32, 1.24, 21.64], [2.35, 3.21, 21.75], [1.66, 5.12, 22.33], [4.19, 6.27, 22.74], [4.95, 1.49, 23.24], [3.9, 3.45, 23.45], [1.3, 2.96, 23.6], [0.25, 4.95, 23.75], [0.96, 0.17, 24.26], [3.62, 1.32, 24.84], [2.78, 3.25, 25.24], [3.97, 5.16, 25.5], [1.49, 4.77, 25.41], [2.32, 6.69, 25.71], [1.45, 1.93, 26.09], [2.83, 0.2, 38.18], [2.04, 3.55, 38.18], [3.72, 2.2, 37.32], [1.15, 5.55, 37.32], [3.66, 4.92, 37.12], [1.21, 1.57, 37.12], [4.71, 0.2, 36.32], [0.16, 3.55, 36.32], [2.7, 1.83, 35.27], [2.17, 5.19, 35.27], [3.79, 3.76, 34.43], [1.08, 0.41, 34.43], [3.7, 6.61, 34.12], [1.17, 3.26, 34.12], [4.73, 1.85, 33.25], [0.14, 5.2, 33.25], [2.72, 3.55, 32.31], [2.13, 0.2, 32.3], [3.75, 5.5, 31.43], [1.11, 2.15, 31.42], [3.67, 1.62, 31.13], [1.19, 4.98, 31.12], [4.72, 3.57, 30.33], [0.11, 0.21, 30.31], [2.77, 5.15, 29.25], [2.15, 1.81, 29.26], [3.75, 0.4, 28.34], [1.09, 3.78, 28.55], [3.74, 3.18, 28.17], [1.15, 6.49, 28.25], [4.69, 5.14, 27.33], [0.25, 1.83, 27.46]], "relaxed_positions_A": [[4.76, 5.87, 6.62], [5.0, 0.94, 7.55], [3.95, 2.89, 7.52], [1.23, 2.55, 7.74], [0.09, 4.4, 7.93], [0.97, 6.37, 8.58], [3.5, 0.72, 8.78], [2.74, 2.69, 9.22], [3.85, 4.68, 9.43], [1.33, 4.21, 9.76], [2.38, 6.15, 9.98], [1.71, 1.39, 10.5], [4.29, 2.51, 10.7], [4.95, 4.4, 11.34], [3.93, 6.39, 11.49], [1.25, 5.92, 11.76], [0.21, 1.22, 11.87], [0.85, 3.14, 12.53], [3.43, 4.24, 12.7], [2.8, 6.17, 13.33], [3.84, 1.45, 13.47], [1.33, 0.97, 13.73], [2.37, 2.94, 13.87], [1.74, 4.88, 14.51], [4.32, 5.98, 14.67], [4.96, 1.21, 15.3], [3.92, 3.19, 15.44], [1.25, 2.71, 15.71], [0.21, 4.68, 15.85], [0.85, 6.62, 16.48], [3.43, 1.02, 16.64], [2.8, 2.96, 17.28], [3.84, 4.93, 17.42], [1.33, 4.45, 17.68], [2.37, 6.43, 17.82], [1.74, 1.66, 18.46], [4.32, 2.76, 18.62], [4.96, 4.7, 19.25], [3.92, 6.67, 19.39], [1.25, 6.19, 19.66], [0.21, 1.47, 19.8], [0.85, 3.4, 20.43], [3.43, 4.5, 20.59], [2.79, 6.44, 21.24], [3.85, 1.72, 21.41], [1.32, 1.23, 21.62], [2.35, 3.21, 21.77], [1.66, 5.13, 22.32], [4.2, 6.27, 22.7], [4.95, 1.49, 23.24], [3.88, 3.46, 23.45], [1.25, 2.97, 23.57], [0.24, 4.94, 23.75], [0.96, 0.17, 24.24], [3.61, 1.33, 24.82], [2.8, 3.25, 25.29], [3.99, 5.19, 25.5], [1.49, 4.77, 25.4], [2.32, 6.69, 25.69], [1.43, 1.92, 26.03], [2.84, 0.18, 38.21], [2.05, 3.53, 38.21], [3.73, 2.17, 37.35], [1.16, 5.52, 37.35], [3.67, 4.9, 37.15], [1.22, 1.55, 37.15], [4.71, 0.18, 36.35], [0.17, 3.53, 36.35], [2.7, 1.81, 35.3], [2.18, 5.16, 35.3], [3.79, 3.74, 34.46], [1.09, 0.39, 34.46], [3.71, 6.59, 34.15], [1.18, 3.24, 34.15], [4.74, 1.82, 33.28], [0.14, 5.17, 33.28], [2.74, 3.52, 32.32], [2.13, 0.17, 32.32], [3.75, 5.47, 31.44], [1.13, 2.13, 31.44], [3.69, 1.57, 31.16], [1.19, 4.93, 31.14], [4.73, 3.52, 30.3], [0.13, 0.18, 30.31], [2.79, 5.16, 29.23], [2.18, 1.83, 29.27], [3.76, 0.4, 28.32], [1.11, 3.79, 28.52], [3.75, 3.21, 28.1], [1.16, 6.52, 28.23], [4.72, 5.15, 27.3], [0.26, 1.85, 27.44]], "largest_force_eV_per_A": 0.04}, "notes_on_the_results": {"warnings": ["HfO₂'s bare levels, and so the dipole, are those of its partly filled plane, and may be far from a real surface's. So may the line-up, where the crystals hardly bond."]}, "run_times": ["structure search with the learned potential PET-MAD and D3 (92 atoms): 253 s on 16 vCPUs (AMD EPYC).", "r²SCAN+rVV10 potentials and edges of a bulk crystal in our DFT code (12 atoms): 13 s on 16 vCPUs (AMD EPYC).", "HSE06 band edges of a bulk crystal in our DFT code (12 atoms): 9 s on 16 vCPUs (AMD EPYC).", "r²SCAN+rVV10 relaxation of a slab in our DFT code, 3 runs (32 to 92 atoms): 52 to 638 s each on 16 vCPUs (AMD EPYC).", "r²SCAN+rVV10 single point of a slab in our DFT code, 3 runs (32 to 92 atoms): 42 to 247 s each on 16 vCPUs (AMD EPYC)."]}